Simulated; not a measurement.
{"formula": "SrCa4Co2N4", "space_group": "P4/ncc", "property": "effective masses", "method": {"name": "r²SCAN without spin–orbit coupling or phonons, as the bare bands' conductivity masses, averaged over each edge's carriers at 300 K", "program": "The DFT code and BoltzTraP2 26.3.1", "known_error": "We have no test on magnets or on bands as narrow as its holes', whose masses depend strongly on the functional, and whose real carriers often hop as small polarons."}, "notes": ["A carrier's mass is the harmonic mean over directions.", "The distance to the next band is the least at one k-point, among the states within 0.1 eV of the edge.", "The moments are held in their order, which a real crystal may have lost at 300 K. Another order, even of nearly the same energy, can halve or double a heavy mass.", "Values are capped at 50 mₑ. A heavier mass is only rough, and the interpolation's noise can make it far too light.", "Coordinates of k are in the reciprocal axes of the conventional cell.", "The remaining notes are on the crystal's structure and ground state.", "r²SCAN can choose the wrong magnetic order, or give one to a crystal that really has none."], "caution": "Some of these results are doubtful; see the notes after them.", "structure": {"origin_choice": 2, "cell": {"a": 8.17, "c": 12.077}, "sites": [["Sr", "4c", 0.25, 0.25, 0.1539], ["Ca", "16g", 0.0804, 0.6314, 0.0946], ["Co", "8f", 0.0919, 0.9081, 0.25], ["N", "16g", 0.0582, 0.6334, 0.8938]], "relaxed_in": "r²SCAN", "starting_structure": "a guess, made by putting other elements into another crystal's structure, and relaxing or resizing it with learned potentials"}, "values": {"electron_mass_mₑ": 1.5, "electron_masses_by_direction_mₑ": {"in the ab plane": 1.3, "along c": 2.2}, "electron_density_of_states_mass_mₑ": 2.2, "effective_density_of_conduction_states_at_300_K_per_cm3": 8.2e+19, "conduction_bottom_at": "near k = (0, 0, 0.39)", "distance_to_the_next_conduction_band_of_its_spin_eV": 0.0, "hole_mass_mₑ": "over 50", "hole_masses_by_direction_mₑ": {"in the ab plane": "over 50", "along c": 46}, "hole_density_of_states_mass_mₑ": 20, "effective_density_of_valence_states_at_300_K_per_cm3": 2.2e+21, "valence_top_at": "near k = (0.27, 0.27, 0.5)", "distance_to_the_next_valence_band_of_its_spin_eV": 0.0}, "ground_state": {"method": "r²SCAN", "program": "dft", "energy_above_hull_meV_per_atom": 0, "magnetic_order": "antiferromagnetic"}, "notes_on_the_results": {"notes": ["Holes, whose edge lies at a point near k = (0.27, 0.27, 0.5): 85 mₑ in the ab plane and 45.7 along c, with a harmonic mean of 66. Their density-of-states mass, with all bands and valleys, is 20.0 mₑ. At the edge's own wavevector, the next band of its spin lies 0.02 eV lower. Among the states within 0.1 eV of the edge, that vertical distance falls to zero.", "The gap of these bands, 0.74 eV, is well under HSE06's, 1.71, but HSE06 can overstate the gaps of such compounds, so either may be the nearer.", "The remaining notes are on the crystal's structure and ground state.", "Without a U, the gap in r²SCAN of a compound with moments on an open d shell can be several times too narrow."]}, "run_times": {"this_property": ["r²SCAN single point with band energies, 9 runs (44 atoms, 75 k-points, spin-polarised): from 70 s (bands at 1 k-point) to 14 min (bands at 160 k-points) on 16 vCPUs (Intel Xeon), summing to 59 min.", "BoltzTraP2, band interpolation and Boltzmann transport (44 atoms, 32 bands, 237 irreducible k-points): 8 s on 4 vCPUs (AMD EPYC).", "Together these used 16 vCPU-hours."]}}